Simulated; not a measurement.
{"material": "Pnma GeS(100) on Pnma TaVO₅(100)", "family": "junctions of semiconductors and insulators", "design": {"substrate": "TaVO5", "film": "GeS", "fit": 1}, "method": "One abrupt interface between two stoichiometric slabs in vacuum, at 0 K, with the film strained to the substrate. Indices are on the axes of each space group's standard setting. Each crystal was relaxed beforehand in r²SCAN+rVV10 in VASP. The learned potential PET-MAD ranked its faces and endings, and with D3 chose the arrangement, and but for magnetic metals and some other magnets set the film's thinning and inner displacements and each slab's far face, which DFT holds as they are. r²SCAN+rVV10 in our DFT code (PAW, 480 eV, dipole correction) relaxed up to 6 Å on each side of the interface, and the same atoms of each slab alone, for up to three pairs of endings. The values are those of the pair with the highest work of separation less the cost of its two cuts, which is the potential's less what the bare slabs gain in DFT. Band edges are those of the unstrained bulk crystals in HSE06, plus any spin–orbit shift from r²SCAN in VASP, lined up by the atoms' potentials in each slab's middle, and followed to the interface along any field there.", "check_against_measurements": {"summary": "The valence offsets were compared with published measurements on 103 pairs, whatever face was measured, and the conduction offsets on 40, many of them derived from measured gaps. They were 0.91 and 0.93 eV off (root mean square). Half of the valence offsets were within 0.38 eV, but 19 missed by over 1 eV, and the worst by 3.9 eV. Sorted afterwards, those with a face that is said to be made neutral by a partly filled plane, or with a warning of a field, did no better than predicting no change, and those with a gap of over 6 eV were about 1.2 eV off. The work and the dipole are unchecked. About a fifth of the library was added after this comparison: most of its magnets, ordered alloys and semimetals, every crystal of over 24 atoms, and those with Pr, Nd or a noble gas.", "properties": {"valence offset": {"bar": "missed, with a mean error in a change of 0.92 eV, against a bar of 0.35 and 1.76 for predicting no change", "least_change_taken_as_resolved": "0.95 eV"}, "conduction offset": {"bar": "missed, with a mean error in a change of 0.70 eV, against a bar of 0.35 and 1.42 for predicting no change", "least_change_taken_as_resolved": "0.95 eV"}}}, "warnings": ["Only those faces of TaVO₅ that have small cells were tried, so it may have one of lower energy.", "Nothing tests how far the two crystals would react in time, or whether this interface could be grown. Other faces, endings or oxygen contents can give very different values."], "caution": "Some of these results are doubtful; see the notes after them.", "substrate": {"formula": "TaVO5", "space_group": "Pnma", "lattice_lengths_A": [11.886, 5.54, 6.951], "face": "(100)", "cells_in_the_ending": 1, "outer_planes_before_relaxing": "O, V at 1.7 Å, O₂ at 2.1 Å, TaO at 2.7 Å", "on_the_relaxed_bare_face": "each element's outermost atom lies at a depth of 0.0 Å for O, 1.5 Å for V and 2.8 Å for Ta", "hse06_gap_eV": 3.5, "r2scan_rvv10_gap_without_spin_orbit_coupling_eV": 2.52, "spin_orbit_coupling_included": true, "bare_ionisation_energy_eV": 9.42, "bare_electron_affinity_eV": 5.92}, "film": {"formula": "GeS", "space_group": "Pnma", "lattice_lengths_A": [10.519, 3.602, 4.409], "face": "(100)", "cells_in_the_ending": 1, "outer_planes_before_relaxing": "GeS, GeS at 2.5 Å", "on_the_relaxed_bare_face": "each element's outermost atom lies at a depth of 0.0 Å for Ge and 0.3 Å for S", "note": "The lattice lengths are the unstrained crystal's, and the bare levels the strained film's.", "hse06_gap_eV": 1.69, "r2scan_rvv10_gap_without_spin_orbit_coupling_eV": 1.3, "spin_orbit_coupling_included": true, "bare_ionisation_energy_eV": 5.12, "bare_electron_affinity_eV": 3.43}, "fit": "5 cells of GeS(100) on 2 of TaVO₅(100), with [011] along [010], in 77.0 Å² and 212 atoms; the film is strained by −0.3% and −2.7% in the plane and +0.7% along its normal", "values": {"valence_offset_eV": 3.08, "conduction_offset_eV": 1.27, "work_of_separation_J_per_m2": 0.17, "shortest_distance_across_A": 2.49, "interface_dipole_eV": -1.22, "alignment": "staggered (type II), with the lower conduction edge in TaVO₅ and the higher valence edge in GeS"}, "standard_errors": {"valence_offset_eV": 0.2, "conduction_offset_eV": 0.2, "interface_dipole_eV": 0.2}, "definitions": {"valence_offset_eV": "The film's valence edge less the substrate's.", "conduction_offset_eV": "The film's conduction edge less the substrate's.", "work_of_separation_J_per_m2": "The energy to part the interface into two relaxed slabs, with the film still strained.", "shortest_distance_across_A": "The shortest distance between an atom of the substrate and one of the film.", "interface_dipole_eV": "How far joining raises the film's levels against the substrate's, from where a common vacuum level puts them.", "standard_errors": "Rough allowances for tied endings, a field in a slab, charge in r²SCAN's bands or a semimetal's gap on the k-mesh. They aren't statistical, and leave out the method's own error."}, "search": ["the learned potential PET-MAD, with D3's dispersion, relaxed 32 placings, and has a work of separation of 0.36 J/m² for this one", "TaVO₅ ends, before relaxing and in one cell of its face, in O, V at 1.7 Å, O₂ at 2.1 Å, TaO at 2.7 Å", "GeS ends, before relaxing and in one cell of its face, in GeS, GeS at 2.5 Å"], "other_endings": [], "bonding": "shortest distance across 2.49 Å (Ge–O, the film's atom first); contacts within 1.17 times their covalent radii and 0.7 Å of both atoms' shortest: none", "structure": {"cell_A": [[5.54, 0.0, 0.0], [0.0, 13.902, 0.0], [0.0, 0.0, 64.0]], "symbols": "O V O O O Ta O O Ta O O O V O O V O O O Ta O O Ta O O O V O O V O O O Ta O O Ta O O O V O O V O O O Ta O O Ta O O O V O O V O O O Ta O O Ta O O O V O O V O O O Ta O O Ta O O O V O O V O O O Ta O O Ta O O O V O O V O O O Ta O O Ta O O O V O Ge S S Ge Ge S S Ge Ge S S Ge Ge S S Ge Ge S S Ge Ge S S Ge Ge S S Ge Ge S S Ge Ge S S Ge Ge S S Ge Ge S S Ge Ge S S Ge Ge S S Ge Ge S S Ge Ge S S Ge Ge S S Ge Ge S S Ge Ge S S Ge Ge S S Ge Ge S S Ge Ge S S Ge Ge S S Ge Ge S S Ge Ge S S Ge Ge S S Ge", "substrate_atoms": 112, "positions_from_the_learned_potential_A": [[4.16, 6.66, 6.64], [4.14, 0.3, 8.1], [0.03, 1.33, 8.33], [2.7, 1.31, 8.3], [4.15, 5.91, 9.27], [1.38, 2.15, 9.41], [0.05, 3.51, 9.83], [2.74, 3.49, 9.81], [4.15, 4.49, 10.56], [1.39, 1.11, 10.91], [5.53, 5.71, 11.57], [2.74, 5.68, 11.56], [1.38, 6.56, 11.88], [4.15, 3.55, 12.35], [1.38, 0.18, 13.47], [4.15, 3.28, 14.06], [0.01, 2.4, 14.45], [2.76, 2.4, 14.45], [4.15, 4.74, 14.94], [1.38, 1.1, 15.2], [0.0, 0.0, 15.89], [2.77, 0.0, 15.89], [4.15, 5.85, 16.59], [1.38, 2.21, 16.85], [5.53, 4.56, 17.34], [2.78, 4.56, 17.34], [1.38, 3.67, 17.73], [4.15, 6.77, 18.32], [1.38, 3.3, 19.42], [4.15, 0.19, 20.0], [0.01, 1.08, 20.39], [2.76, 1.08, 20.39], [4.15, 5.68, 20.88], [1.38, 2.38, 21.14], [0.0, 3.48, 21.84], [2.77, 3.48, 21.84], [4.15, 4.57, 22.53], [1.38, 1.27, 22.79], [5.53, 5.87, 23.29], [2.78, 5.87, 23.29], [1.38, 6.76, 23.67], [4.15, 3.65, 24.26], [1.37, 0.13, 25.42], [4.06, 3.18, 25.87], [5.37, 2.25, 26.3], [2.61, 2.42, 26.2], [4.1, 4.76, 26.73], [1.33, 1.06, 27.11], [5.52, 0.02, 27.93], [2.83, 0.18, 27.89], [4.08, 5.76, 28.25], [1.29, 2.52, 28.53], [5.28, 4.73, 29.43], [2.61, 4.92, 29.25], [1.26, 3.86, 29.58], [1.4, 3.33, 31.15], [4.16, 13.61, 6.64], [4.14, 7.25, 8.1], [0.03, 8.28, 8.33], [2.7, 8.26, 8.3], [4.15, 12.87, 9.27], [1.38, 9.1, 9.41], [0.05, 10.46, 9.83], [2.74, 10.44, 9.81], [4.15, 11.44, 10.56], [1.39, 8.06, 10.91], [5.53, 12.66, 11.57], [2.74, 12.63, 11.56], [1.38, 13.51, 11.88], [4.15, 10.5, 12.35], [1.38, 7.13, 13.47], [4.15, 10.23, 14.06], [0.01, 9.35, 14.45], [2.76, 9.35, 14.45], [4.15, 11.7, 14.94], [1.38, 8.05, 15.2], [0.0, 6.95, 15.89], [2.77, 6.95, 15.89], [4.15, 12.8, 16.59], [1.38, 9.16, 16.85], [5.53, 11.51, 17.34], [2.78, 11.51, 17.34], [1.38, 10.62, 17.73], [4.15, 13.72, 18.32], [1.38, 10.25, 19.42], [4.15, 7.15, 20.0], [0.01, 8.03, 20.39], [2.76, 8.03, 20.39], [4.15, 12.63, 20.88], [1.38, 9.33, 21.14], [0.0, 10.43, 21.84], [2.77, 10.43, 21.84], [4.15, 11.53, 22.53], [1.38, 8.22, 22.79], [5.53, 12.82, 23.29], [2.78, 12.82, 23.29], [1.38, 13.71, 23.67], [4.15, 10.6, 24.26], [1.38, 7.05, 25.42], [4.02, 10.09, 25.85], [5.24, 9.03, 26.23], [2.52, 9.39, 26.11], [4.16, 11.59, 26.81], [1.31, 8.05, 27.09], [0.02, 6.93, 27.98], [2.85, 7.19, 27.87], [4.09, 12.66, 28.3], [1.2, 9.5, 28.4], [5.31, 11.79, 29.51], [2.65, 11.82, 29.29], [1.24, 10.79, 29.57], [1.34, 10.13, 31.02], [1.99, 10.92, 57.36], [2.14, 13.32, 57.04], [1.59, 10.54, 55.0], [4.78, 10.92, 54.7], [2.92, 11.73, 51.96], [0.58, 12.11, 51.67], [0.02, 9.32, 49.58], [0.16, 11.73, 49.29], [2.07, 10.98, 46.66], [2.2, 13.38, 46.37], [1.65, 10.6, 44.29], [4.84, 10.98, 43.99], [2.92, 11.73, 41.37], [0.58, 12.11, 41.08], [0.02, 9.32, 38.99], [0.16, 11.73, 38.7], [2.08, 11.02, 36.06], [2.22, 13.42, 35.72], [1.68, 10.65, 33.77], [4.88, 11.02, 33.32], [4.21, 8.14, 57.36], [4.35, 10.54, 57.04], [3.81, 7.76, 55.0], [1.46, 8.14, 54.7], [5.14, 8.95, 51.96], [2.79, 9.33, 51.67], [2.24, 6.54, 49.58], [2.37, 8.95, 49.29], [4.29, 8.19, 46.66], [4.42, 10.6, 46.37], [3.87, 7.82, 44.29], [1.52, 8.2, 43.99], [5.14, 8.95, 41.37], [2.79, 9.33, 41.08], [2.24, 6.54, 38.99], [2.37, 8.95, 38.7], [4.28, 8.19, 35.94], [4.42, 10.59, 35.71], [3.85, 7.83, 33.6], [1.5, 8.28, 33.3], [3.1, 2.58, 57.36], [3.24, 4.98, 57.04], [2.7, 2.2, 55.0], [0.35, 2.58, 54.7], [4.03, 3.39, 51.96], [1.68, 3.77, 51.67], [1.13, 0.98, 49.58], [1.26, 3.39, 49.29], [3.18, 2.63, 46.66], [3.31, 5.04, 46.37], [2.76, 2.26, 44.29], [0.41, 2.64, 43.99], [4.03, 3.39, 41.37], [1.68, 3.77, 41.08], [1.13, 0.98, 38.99], [1.26, 3.39, 38.7], [3.2, 2.63, 35.96], [3.33, 5.04, 35.64], [2.85, 2.26, 33.6], [0.59, 2.73, 32.89], [0.89, 5.36, 57.36], [1.03, 7.76, 57.04], [0.49, 4.98, 55.0], [3.67, 5.36, 54.7], [1.81, 6.17, 51.96], [5.01, 6.55, 51.67], [4.45, 3.76, 49.58], [4.59, 6.17, 49.29], [0.96, 5.41, 46.66], [1.1, 7.82, 46.37], [0.54, 5.04, 44.29], [3.73, 5.42, 43.99], [1.81, 6.17, 41.37], [5.01, 6.55, 41.08], [4.45, 3.76, 38.99], [4.59, 6.17, 38.7], [0.97, 5.39, 35.89], [1.08, 7.81, 35.68], [0.57, 5.1, 33.55], [3.74, 5.42, 33.28], [5.32, 13.7, 57.36], [5.46, 2.2, 57.04], [4.92, 13.32, 55.0], [2.57, 13.7, 54.7], [0.71, 0.61, 51.96], [3.9, 0.99, 51.67], [3.35, 12.11, 49.58], [3.48, 0.61, 49.29], [5.39, 13.76, 46.66], [5.53, 2.26, 46.37], [4.97, 13.38, 44.29], [2.62, 13.76, 43.99], [0.71, 0.61, 41.37], [3.9, 0.99, 41.08], [3.35, 12.11, 38.99], [3.48, 0.61, 38.7], [5.4, 13.83, 36.02], [5.51, 2.25, 35.78], [4.99, 13.4, 33.66], [2.65, 13.78, 33.34]], "relaxed_positions_A": [[4.16, 6.66, 6.64], [4.14, 0.3, 8.1], [0.03, 1.33, 8.33], [2.7, 1.31, 8.3], [4.15, 5.91, 9.27], [1.38, 2.15, 9.41], [0.05, 3.51, 9.83], [2.74, 3.49, 9.81], [4.15, 4.49, 10.56], [1.39, 1.11, 10.91], [5.53, 5.71, 11.57], [2.74, 5.68, 11.56], [1.38, 6.56, 11.88], [4.15, 3.55, 12.35], [1.38, 0.18, 13.47], [4.15, 3.28, 14.06], [0.01, 2.4, 14.45], [2.76, 2.4, 14.45], [4.15, 4.74, 14.94], [1.38, 1.1, 15.2], [0.0, 0.0, 15.89], [2.77, 0.0, 15.89], [4.15, 5.85, 16.59], [1.38, 2.21, 16.85], [5.53, 4.56, 17.34], [2.78, 4.56, 17.34], [1.38, 3.67, 17.73], [4.15, 6.77, 18.32], [1.38, 3.3, 19.42], [4.15, 0.19, 20.0], [0.01, 1.08, 20.39], [2.76, 1.08, 20.39], [4.15, 5.68, 20.88], [1.38, 2.38, 21.14], [0.0, 3.48, 21.84], [2.77, 3.48, 21.84], [4.15, 4.57, 22.53], [1.38, 1.27, 22.79], [5.53, 5.87, 23.29], [2.78, 5.87, 23.29], [1.38, 6.76, 23.67], [4.15, 3.65, 24.26], [1.38, 0.14, 25.38], [4.05, 3.16, 25.87], [5.34, 2.18, 26.27], [2.59, 2.42, 26.17], [4.13, 4.71, 26.76], [1.34, 1.07, 27.15], [5.55, -0.04, 27.91], [2.85, 0.16, 27.85], [4.08, 5.73, 28.29], [1.26, 2.45, 28.52], [5.25, 4.73, 29.46], [2.58, 4.91, 29.21], [1.24, 3.84, 29.58], [1.41, 3.33, 31.09], [4.16, 13.61, 6.64], [4.14, 7.25, 8.1], [0.03, 8.28, 8.33], [2.7, 8.26, 8.3], [4.15, 12.87, 9.27], [1.38, 9.1, 9.41], [0.05, 10.46, 9.83], [2.74, 10.44, 9.81], [4.15, 11.44, 10.56], [1.39, 8.06, 10.91], [5.53, 12.66, 11.57], [2.74, 12.63, 11.56], [1.38, 13.51, 11.88], [4.15, 10.5, 12.35], [1.38, 7.13, 13.47], [4.15, 10.23, 14.06], [0.01, 9.35, 14.45], [2.76, 9.35, 14.45], [4.15, 11.7, 14.94], [1.38, 8.05, 15.2], [0.0, 6.95, 15.89], [2.77, 6.95, 15.89], [4.15, 12.8, 16.59], [1.38, 9.16, 16.85], [5.53, 11.51, 17.34], [2.78, 11.51, 17.34], [1.38, 10.62, 17.73], [4.15, 13.72, 18.32], [1.38, 10.25, 19.42], [4.15, 7.15, 20.0], [0.01, 8.03, 20.39], [2.76, 8.03, 20.39], [4.15, 12.63, 20.88], [1.38, 9.33, 21.14], [0.0, 10.43, 21.84], [2.77, 10.43, 21.84], [4.15, 11.53, 22.53], [1.38, 8.22, 22.79], [5.53, 12.82, 23.29], [2.78, 12.82, 23.29], [1.38, 13.71, 23.67], [4.15, 10.6, 24.26], [1.38, 7.05, 25.39], [4.02, 10.07, 25.86], [5.25, 9.01, 26.22], [2.51, 9.38, 26.09], [4.17, 11.56, 26.83], [1.32, 8.02, 27.12], [0.04, 6.92, 27.96], [2.86, 7.19, 27.85], [4.09, 12.64, 28.31], [1.2, 9.48, 28.4], [5.3, 11.76, 29.53], [2.63, 11.82, 29.27], [1.23, 10.78, 29.57], [1.37, 10.11, 31.01], [2.02, 10.94, 57.31], [2.16, 13.34, 56.99], [1.62, 10.56, 54.95], [4.81, 10.94, 54.65], [2.95, 11.75, 51.91], [0.6, 12.13, 51.62], [0.05, 9.34, 49.53], [0.18, 11.75, 49.24], [2.09, 10.99, 46.61], [2.23, 13.4, 46.32], [1.67, 10.62, 44.24], [4.86, 11.0, 43.94], [2.95, 11.75, 41.32], [0.6, 12.13, 41.03], [0.05, 9.34, 38.94], [0.18, 11.75, 38.65], [2.1, 11.01, 36.09], [2.23, 13.41, 35.72], [1.67, 10.64, 33.78], [4.88, 11.0, 33.35], [4.23, 8.16, 57.31], [4.38, 10.56, 56.99], [3.83, 7.78, 54.95], [1.48, 8.16, 54.65], [5.16, 8.97, 51.91], [2.81, 9.35, 51.62], [2.26, 6.56, 49.53], [2.4, 8.97, 49.24], [4.31, 8.21, 46.61], [4.44, 10.62, 46.32], [3.89, 7.84, 44.24], [1.54, 8.22, 43.94], [5.16, 8.97, 41.32], [2.81, 9.35, 41.03], [2.26, 6.56, 38.94], [2.4, 8.97, 38.65], [4.29, 8.21, 35.96], [4.44, 10.61, 35.72], [3.87, 7.83, 33.6], [1.52, 8.27, 33.34], [3.13, 2.6, 57.31], [3.27, 5.0, 56.99], [2.73, 2.22, 54.95], [0.37, 2.6, 54.65], [4.05, 3.41, 51.91], [1.71, 3.79, 51.62], [1.15, 1.0, 49.53], [1.29, 3.41, 49.24], [3.2, 2.65, 46.61], [3.34, 5.06, 46.32], [2.78, 2.28, 44.24], [0.43, 2.66, 43.94], [4.05, 3.41, 41.32], [1.71, 3.79, 41.03], [1.15, 1.0, 38.94], [1.29, 3.41, 38.65], [3.2, 2.65, 35.99], [3.31, 5.05, 35.67], [2.79, 2.26, 33.64], [0.45, 2.67, 33.28], [0.91, 5.38, 57.31], [1.05, 7.78, 56.99], [0.51, 5.0, 54.95], [3.7, 5.38, 54.65], [1.84, 6.19, 51.91], [5.03, 6.57, 51.62], [4.48, 3.78, 49.53], [4.61, 6.19, 49.24], [0.99, 5.43, 46.61], [1.12, 7.84, 46.32], [0.57, 5.06, 44.24], [3.76, 5.44, 43.94], [1.84, 6.19, 41.32], [5.03, 6.57, 41.03], [4.48, 3.78, 38.94], [4.61, 6.19, 38.65], [0.96, 5.42, 35.95], [1.1, 7.82, 35.7], [0.55, 5.07, 33.6], [3.72, 5.43, 33.31], [5.34, 13.72, 57.31], [5.48, 2.22, 56.99], [4.94, 13.34, 54.95], [2.59, 13.72, 54.65], [0.73, 0.63, 51.91], [3.92, 1.0, 51.62], [3.37, 12.12, 49.53], [3.5, 0.63, 49.24], [5.42, 13.78, 46.61], [5.55, 2.28, 46.32], [5.0, 13.4, 44.24], [2.65, 13.78, 43.94], [0.73, 0.63, 41.32], [3.92, 1.0, 41.03], [3.37, 12.12, 38.94], [3.5, 0.63, 38.65], [5.42, 13.81, 35.99], [5.55, 2.29, 35.72], [4.99, 13.39, 33.63], [2.64, 13.77, 33.35]], "largest_force_eV_per_A": 0.052}, "notes_on_the_results": {"warnings": ["In r²SCAN's narrower gaps the two crystals' bands overlap, so charge that passes between them may make the offsets too small."]}, "run_times": ["structure search with the learned potential PET-MAD and D3 (212 atoms): 910 s on 16 vCPUs (AMD EPYC).", "r²SCAN+rVV10 potentials and edges of a bulk crystal in our DFT code, 2 runs (8 to 28 atoms): 6 to 12 s each on 16 vCPUs (Intel Xeon).", "HSE06 band edges of a bulk crystal in our DFT code (28 atoms): 8 s on 60 vCPUs (AMD EPYC).", "HSE06 band edges of a bulk crystal in our DFT code (8 atoms): 6 s on 16 vCPUs (AMD EPYC).", "r²SCAN+rVV10 relaxation of a slab in our DFT code, 3 runs (100 to 212 atoms): 126 to 935 s each on 16 vCPUs (AMD EPYC).", "r²SCAN+rVV10 single point of a slab in our DFT code, 3 runs (100 to 212 atoms): 66 to 755 s each on 16 vCPUs (AMD EPYC, Intel Xeon)."]}